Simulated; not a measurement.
{"material": "I-42d AgGaSe₂(101) on Imma SiB₃(100)", "family": "junctions of semiconductors and insulators", "design": {"substrate": "SiB3", "film": "AgGaSe2", "fit": 1}, "method": "One abrupt interface between two stoichiometric slabs in vacuum, at 0 K, with the film strained to the substrate. Indices are on the axes of each space group's standard setting. Each crystal was relaxed beforehand in r²SCAN+rVV10 in VASP. The learned potential PET-MAD ranked its faces and endings, and with D3 chose the arrangement, and but for magnetic metals and some other magnets set the film's thinning and inner displacements and each slab's far face, which DFT holds as they are. r²SCAN+rVV10 in our DFT code (PAW, 480 eV, dipole correction) relaxed up to 6 Å on each side of the interface, and the same atoms of each slab alone, for up to three pairs of endings. The values are those of the pair with the highest work of separation less the cost of its two cuts, which is the potential's less what the bare slabs gain in DFT. Band edges are those of the unstrained bulk crystals in HSE06, plus any spin–orbit shift from r²SCAN in VASP, lined up by the atoms' potentials in each slab's middle, and followed to the interface along any field there.", "check_against_measurements": {"summary": "The valence offsets were compared with published measurements on 103 pairs, whatever face was measured, and the conduction offsets on 40, many of them derived from measured gaps. They were 0.91 and 0.93 eV off (root mean square). Half of the valence offsets were within 0.38 eV, but 19 missed by over 1 eV, and the worst by 3.9 eV. Sorted afterwards, those with a face that is said to be made neutral by a partly filled plane, or with a warning of a field, did no better than predicting no change, and those with a gap of over 6 eV were about 1.2 eV off. The work and the dipole are unchecked. About a fifth of the library was added after this comparison: most of its magnets, ordered alloys and semimetals, every crystal of over 24 atoms, and those with Pr, Nd or a noble gas.", "properties": {"valence offset": {"bar": "missed, with a mean error in a change of 0.92 eV, against a bar of 0.35 and 1.76 for predicting no change", "least_change_taken_as_resolved": "0.95 eV"}, "conduction offset": {"bar": "missed, with a mean error in a change of 0.70 eV, against a bar of 0.35 and 1.42 for predicting no change", "least_change_taken_as_resolved": "0.95 eV"}}}, "known_limit": "Our DFT code often warns that a k-mesh, which is shifted off Γ, lacks the crystal's symmetry. For 107 bulk crystals with that warning, the HSE06 gaps were within 0.1 eV of VASP's. Its effect on the slabs is untested.", "warnings": ["Only those faces of SiB₃ that have small cells were tried, so it may have one of lower energy.", "Nothing tests how far the two crystals would react in time, or whether this interface could be grown. Other faces, endings or oxygen contents can give very different values."], "caution": "Some of these results are doubtful; see the notes after them.", "substrate": {"formula": "SiB3", "space_group": "Imma", "lattice_lengths_A": [8.352, 12.542, 6.2], "face": "(100)", "cells_in_the_ending": 1, "outer_planes_before_relaxing": "Si₂, B₄ at 0.5 Å, B₄ at 1.0 Å, Si₄B₈ at 1.9 Å", "on_the_relaxed_bare_face": "each element's outermost atom lies at a depth of 0.0 Å for Si and 0.6 Å for B", "hse06_gap_eV": 2.19, "r2scan_rvv10_gap_without_spin_orbit_coupling_eV": 1.53, "spin_orbit_coupling_included": false, "bare_ionisation_energy_eV": 6.43, "bare_electron_affinity_eV": 4.24}, "film": {"formula": "AgGaSe2", "space_group": "I-42d", "lattice_lengths_A": [5.982, 5.982, 10.955], "face": "(101)", "cells_in_the_ending": 1, "outer_planes_before_relaxing": "Se, Ga at 0.5 Å, Se at 1.2 Å, Ga at 1.8 Å", "on_the_relaxed_bare_face": "each element's outermost atom lies at a depth of 0.0 Å for Se, 1.1 Å for Ga and 2.9 Å for Ag", "note": "The lattice lengths are the unstrained crystal's, and the bare levels the strained film's.", "hse06_gap_eV": 1.39, "r2scan_rvv10_gap_without_spin_orbit_coupling_eV": 0.83, "spin_orbit_coupling_included": true, "bare_ionisation_energy_eV": 6.01, "bare_electron_affinity_eV": 4.62}, "fit": "2 cells of AgGaSe₂(101) on 1 of SiB₃(100), with [010] along [001], in 77.8 Å² and 272 atoms; the film is strained by +3.6% and +0.5% in the plane and −2.4% along its normal", "values": {"valence_offset_eV": 0.33, "conduction_offset_eV": -0.47, "work_of_separation_J_per_m2": 2.38, "shortest_distance_across_A": 2.02, "interface_dipole_eV": -0.08, "alignment": "straddling (type I), with the lower conduction edge in AgGaSe₂ and the higher valence edge in AgGaSe₂"}, "standard_errors": {"work_of_separation_J_per_m2": 0.25, "valence_offset_eV": 0.19, "conduction_offset_eV": 0.19, "interface_dipole_eV": 0.39}, "definitions": {"valence_offset_eV": "The film's valence edge less the substrate's.", "conduction_offset_eV": "The film's conduction edge less the substrate's.", "work_of_separation_J_per_m2": "The energy to part the interface into two relaxed slabs, with the film still strained.", "shortest_distance_across_A": "The shortest distance between an atom of the substrate and one of the film.", "interface_dipole_eV": "How far joining raises the film's levels against the substrate's, from where a common vacuum level puts them.", "standard_errors": "Rough allowances for tied endings, a field in a slab, charge in r²SCAN's bands or a semimetal's gap on the k-mesh. They aren't statistical, and leave out the method's own error."}, "search": ["the learned potential PET-MAD, with D3's dispersion, relaxed 48 placings of 4 pairs of endings, and has a work of separation of 2.01 J/m² for this one", "SiB₃ ends, before relaxing and in one cell of its face, in Si₂, B₄ at 0.5 Å, B₄ at 1.0 Å, Si₄B₈ at 1.9 Å", "AgGaSe₂ ends, before relaxing and in one cell of its face, in Se, Ga at 0.5 Å, Se at 1.2 Å, Ga at 1.8 Å"], "other_endings": ["in the same DFT with AgGaSe₂ ending in Ag, Se at 0.7 Å, Ag at 1.3 Å, Se at 2.1 Å, which ranks 0.60 J/m² behind: valence offset +0.17 eV, conduction offset −0.63 eV, dipole −0.45 eV and work of separation 1.78 J/m², with a bare ionisation energy of 5.81 eV for AgGaSe₂ and Se–B nearest across (its joined cell's furthest atom, of Ag, moved 3.13 Å; less sure, for a field in a slab, next to no gap in the joined cell, states deep in a bare slab's gap and a rearranged joined cell)", "in the same DFT with SiB₃ ending in Si, Si at 0.3 Å, B₄ at 0.8 Å, B₄ at 1.3 Å (the cut goes through a plane of Si₂, and leaves it partly filled, with Si), which ranks 0.62 J/m² behind: valence offset +0.72 eV, conduction offset −0.08 eV, dipole +0.70 eV and work of separation 1.88 J/m², with a bare ionisation energy of 6.03 eV for SiB₃ and Ga–B nearest across (its joined cell's furthest atom, of Ga, moved 1.94 Å; less sure, for a rearranged joined cell and the start of a reaction or of mixing)", "another pair of endings ties with the first, in this ranking or in the potential's alone, so its values could have come first"], "bonding": "shortest distance across 2.02 Å (Ga–B, the film's atom first); contacts within 1.17 times their covalent radii and 0.7 Å of both atoms' shortest: Ga–B 2.6 per nm² at 2.02–2.04 Å, Se–B 2.6 per nm² at 2.03–2.04 Å, Se–Si 2.6 per nm² at 2.28–2.42 Å, Ga–Si 1.3 per nm² at 2.52 Å", "structure": {"cell_A": [[6.2, 0.0, 0.0], [0.0, 12.542, 0.0], [0.0, 0.0, 64.0]], "symbols": "Si Si B B B B B B B B Si Si Si Si B B B B B B B B B B B B B B B B Si Si Si Si B B B B B B B B Si Si Si Si B B B B B B B B B B B B B B B B Si Si Si Si B B B B B B B B Si Si Si Si B B B B B B B B B B B B B B B B Si Si Si Si B B B B B B B B Si Si Si Si B B B B B B B B B B B B B B B B Si Si Si Si B B B B B B B B Si Si Si Si B B B B B B B B B B B B B B B B Si Si Si Si B B B B B B B B Si Si Si Si B B B B B B B B B B B B B B B B Si Si Ag Se Ag Se Ga Se Ga Se Ag Se Ag Se Ga Se Ga Se Ag Se Ag Se Ga Se Ga Se Ag Se Ag Se Ga Se Ga Se Ag Se Ag Se Ga Se Ga Se Ag Se Ag Se Ga Se Ga Se Ag Se Ag Se Ga Se Ga Se Ag Se Ag Se Ga Se Ga Se Ag Se Ag Se Ga Se Ga Se Ag Se Ag Se Ga Se Ga Se", "substrate_atoms": 192, "positions_from_the_learned_potential_A": [[5.35, 9.39, 6.98], [0.88, 3.12, 7.0], [0.81, 6.32, 7.47], [5.39, 0.05, 7.47], [5.42, 6.2, 7.46], [0.79, 12.47, 7.47], [6.11, 7.73, 7.86], [0.09, 1.46, 7.86], [0.12, 4.79, 7.87], [6.09, 11.06, 7.87], [3.09, 4.28, 8.79], [3.13, 8.27, 8.76], [3.07, 1.99, 8.77], [3.11, 10.55, 8.79], [1.49, 5.44, 8.77], [4.73, 7.1, 8.76], [1.47, 0.83, 8.76], [4.71, 11.71, 8.77], [4.81, 5.24, 8.74], [1.42, 7.29, 8.74], [4.79, 1.02, 8.74], [1.39, 11.52, 8.75], [0.05, 4.85, 9.7], [6.15, 11.12, 9.7], [6.16, 7.69, 9.69], [0.03, 1.42, 9.69], [5.25, 6.22, 10.21], [0.95, 12.49, 10.21], [0.96, 6.32, 10.21], [5.24, 0.05, 10.21], [0.4, 3.13, 10.74], [5.81, 9.4, 10.74], [2.7, 3.13, 11.04], [3.5, 9.4, 11.03], [4.06, 0.03, 11.47], [2.14, 6.3, 11.47], [2.13, 12.51, 11.47], [4.07, 6.24, 11.47], [3.08, 1.41, 12.01], [3.12, 7.68, 12.01], [3.12, 11.13, 12.01], [3.08, 4.86, 12.01], [0.02, 10.6, 12.93], [6.18, 1.94, 12.93], [0.02, 8.21, 12.93], [6.18, 4.33, 12.93], [4.52, 11.67, 12.93], [1.68, 0.87, 12.93], [4.52, 7.14, 12.93], [1.68, 5.4, 12.93], [1.71, 11.61, 12.93], [4.49, 0.93, 12.93], [1.71, 7.21, 12.93], [4.49, 5.34, 12.93], [3.12, 11.13, 13.86], [3.08, 4.86, 13.86], [3.08, 1.41, 13.86], [3.12, 7.69, 13.86], [2.14, 12.52, 14.39], [4.06, 6.25, 14.39], [4.06, 0.02, 14.39], [2.14, 6.29, 14.39], [3.49, 9.41, 14.87], [2.71, 3.14, 14.87], [5.81, 9.41, 15.17], [0.39, 3.14, 15.17], [0.96, 6.29, 15.64], [5.24, 0.02, 15.64], [5.24, 6.25, 15.64], [0.96, 12.52, 15.64], [6.18, 7.69, 16.18], [0.02, 1.41, 16.18], [0.02, 4.86, 16.18], [6.18, 11.13, 16.18], [3.12, 4.33, 17.11], [3.08, 8.21, 17.11], [3.12, 1.94, 17.11], [3.08, 10.6, 17.11], [1.42, 5.4, 17.11], [4.78, 7.14, 17.11], [1.42, 0.87, 17.11], [4.78, 11.67, 17.11], [4.81, 5.34, 17.11], [1.39, 7.21, 17.11], [4.81, 0.93, 17.11], [1.39, 11.61, 17.11], [0.02, 4.86, 18.03], [6.18, 11.13, 18.03], [6.18, 7.69, 18.03], [0.02, 1.41, 18.03], [5.24, 6.25, 18.57], [0.96, 12.52, 18.57], [0.96, 6.29, 18.57], [5.24, 0.02, 18.57], [0.39, 3.14, 19.04], [5.81, 9.41, 19.04], [2.71, 3.14, 19.35], [3.49, 9.41, 19.35], [4.06, 0.02, 19.82], [2.14, 6.29, 19.82], [2.14, 12.52, 19.82], [4.06, 6.25, 19.82], [3.08, 1.41, 20.36], [3.12, 7.69, 20.36], [3.12, 11.13, 20.36], [3.08, 4.86, 20.36], [0.02, 10.6, 21.28], [6.18, 1.94, 21.28], [0.02, 8.21, 21.28], [6.18, 4.33, 21.28], [4.52, 11.67, 21.28], [1.68, 0.87, 21.28], [4.52, 7.14, 21.28], [1.68, 5.4, 21.28], [1.71, 11.61, 21.28], [4.49, 0.93, 21.28], [1.71, 7.21, 21.28], [4.49, 5.34, 21.28], [3.12, 11.13, 22.21], [3.08, 4.86, 22.21], [3.08, 1.41, 22.21], [3.12, 7.69, 22.21], [2.14, 12.52, 22.75], [4.06, 6.25, 22.75], [4.06, 0.02, 22.75], [2.14, 6.29, 22.75], [3.49, 9.41, 23.22], [2.71, 3.14, 23.22], [5.81, 9.41, 23.52], [0.39, 3.14, 23.52], [0.96, 6.29, 24.0], [5.24, 0.02, 24.0], [5.24, 6.25, 24.0], [0.96, 12.52, 24.0], [6.18, 7.69, 24.53], [0.02, 1.41, 24.53], [0.02, 4.86, 24.53], [6.18, 11.13, 24.53], [3.12, 4.33, 25.46], [3.08, 8.21, 25.46], [3.12, 1.94, 25.46], [3.08, 10.6, 25.46], [1.42, 5.4, 25.46], [4.78, 7.14, 25.46], [1.42, 0.87, 25.46], [4.78, 11.67, 25.46], [4.81, 5.34, 25.46], [1.39, 7.21, 25.46], [4.81, 0.93, 25.46], [1.39, 11.61, 25.46], [0.02, 4.86, 26.38], [6.18, 11.13, 26.38], [6.18, 7.68, 26.37], [0.02, 1.41, 26.37], [5.23, 6.25, 26.93], [0.97, 12.53, 26.92], [0.96, 6.29, 26.91], [5.24, 0.03, 26.93], [0.39, 3.13, 27.37], [5.81, 9.41, 27.37], [2.71, 3.12, 27.68], [3.5, 9.4, 27.68], [4.09, 0.02, 28.2], [2.12, 6.28, 28.17], [2.15, 0.0, 28.19], [4.05, 6.26, 28.19], [3.11, 1.42, 28.75], [3.08, 7.68, 28.72], [3.13, 11.14, 28.7], [3.06, 4.86, 28.69], [0.02, 10.53, 29.6], [0.01, 2.0, 29.64], [6.17, 8.26, 29.63], [6.16, 4.26, 29.61], [4.56, 11.65, 29.65], [1.68, 0.89, 29.67], [4.5, 7.16, 29.67], [1.61, 5.36, 29.61], [1.7, 11.61, 29.62], [4.54, 0.92, 29.68], [1.62, 7.18, 29.61], [4.49, 5.34, 29.65], [3.13, 11.1, 30.49], [3.04, 4.82, 30.48], [3.1, 1.41, 30.57], [3.05, 7.66, 30.52], [2.21, 12.5, 31.07], [3.93, 6.24, 31.05], [3.99, 12.51, 31.09], [2.16, 6.23, 31.02], [2.92, 9.4, 31.41], [3.1, 3.15, 31.52], [0.09, 10.84, 56.49], [1.25, 3.16, 57.02], [3.02, 1.84, 55.63], [1.94, 11.95, 55.28], [3.44, 10.01, 54.91], [5.16, 1.84, 54.17], [0.25, 12.41, 53.56], [4.9, 10.63, 53.04], [3.32, 2.33, 52.31], [1.6, 0.41, 51.64], [3.31, 11.04, 50.96], [4.9, 2.73, 50.22], [0.24, 0.91, 49.7], [5.12, 11.51, 49.07], [3.34, 3.3, 48.45], [1.8, 1.49, 47.93], [3.32, 11.99, 47.19], [1.6, 10.08, 46.51], [0.21, 1.89, 45.83], [4.9, 12.39, 45.09], [0.24, 10.57, 44.58], [2.02, 2.36, 43.95], [3.34, 0.42, 43.32], [1.8, 11.15, 42.81], [0.22, 2.84, 42.07], [4.7, 0.92, 41.39], [0.21, 11.55, 40.71], [1.8, 3.24, 39.97], [3.34, 1.42, 39.45], [2.02, 12.02, 38.83], [3.34, 10.08, 38.2], [4.9, 2.0, 37.68], [0.14, 12.43, 37.06], [4.78, 10.48, 36.27], [3.46, 2.46, 35.59], [1.77, 0.49, 35.0], [3.5, 11.46, 34.56], [4.39, 3.57, 33.41], [1.16, 12.24, 32.79], [4.94, 12.53, 32.9], [3.19, 4.57, 56.49], [4.35, 9.43, 57.02], [6.12, 8.11, 55.63], [5.04, 5.67, 55.28], [0.34, 3.74, 54.91], [2.06, 8.11, 54.17], [3.35, 6.14, 53.56], [1.8, 4.36, 53.04], [0.22, 8.6, 52.31], [4.7, 6.69, 51.64], [0.21, 4.77, 50.96], [1.8, 9.0, 50.22], [3.34, 7.18, 49.7], [2.02, 5.24, 49.07], [0.24, 9.57, 48.45], [4.9, 7.76, 47.93], [0.22, 5.72, 47.19], [4.7, 3.81, 46.51], [3.31, 8.16, 45.83], [1.8, 6.12, 45.09], [3.34, 4.3, 44.58], [5.12, 8.63, 43.95], [0.24, 6.69, 43.32], [4.9, 4.88, 42.81], [3.32, 9.11, 42.07], [1.6, 7.2, 41.39], [3.31, 5.28, 40.71], [4.9, 9.51, 39.97], [0.24, 7.69, 39.45], [5.12, 5.75, 38.83], [0.24, 3.81, 38.2], [1.8, 8.27, 37.68], [3.15, 6.08, 37.07], [1.54, 4.19, 36.21], [0.46, 8.68, 35.44], [4.91, 6.73, 35.16], [0.19, 4.93, 34.38], [1.97, 9.81, 33.47], [4.03, 6.06, 33.07], [1.52, 6.4, 32.96]], "relaxed_positions_A": [[5.35, 9.39, 6.98], [0.88, 3.12, 7.0], [0.81, 6.32, 7.47], [5.39, 0.05, 7.47], [5.42, 6.2, 7.46], [0.79, 12.47, 7.47], [6.11, 7.73, 7.86], [0.09, 1.46, 7.86], [0.12, 4.79, 7.87], [6.09, 11.06, 7.87], [3.09, 4.28, 8.79], [3.13, 8.27, 8.76], [3.07, 1.99, 8.77], [3.11, 10.55, 8.79], [1.49, 5.44, 8.77], [4.73, 7.1, 8.76], [1.47, 0.83, 8.76], [4.71, 11.71, 8.77], [4.81, 5.24, 8.74], [1.42, 7.29, 8.74], [4.79, 1.02, 8.74], [1.39, 11.52, 8.75], [0.05, 4.85, 9.7], [6.15, 11.12, 9.7], [6.16, 7.69, 9.69], [0.03, 1.42, 9.69], [5.25, 6.22, 10.21], [0.95, 12.49, 10.21], [0.96, 6.32, 10.21], [5.24, 0.05, 10.21], [0.4, 3.13, 10.74], [5.81, 9.4, 10.74], [2.7, 3.13, 11.04], [3.5, 9.4, 11.03], [4.06, 0.03, 11.47], [2.14, 6.3, 11.47], [2.13, 12.51, 11.47], [4.07, 6.24, 11.47], [3.08, 1.41, 12.01], [3.12, 7.68, 12.01], [3.12, 11.13, 12.01], [3.08, 4.86, 12.01], [0.02, 10.6, 12.93], [6.18, 1.94, 12.93], [0.02, 8.21, 12.93], [6.18, 4.33, 12.93], [4.52, 11.67, 12.93], [1.68, 0.87, 12.93], [4.52, 7.14, 12.93], [1.68, 5.4, 12.93], [1.71, 11.61, 12.93], [4.49, 0.93, 12.93], [1.71, 7.21, 12.93], [4.49, 5.34, 12.93], [3.12, 11.13, 13.86], [3.08, 4.86, 13.86], [3.08, 1.41, 13.86], [3.12, 7.69, 13.86], [2.14, 12.52, 14.39], [4.06, 6.25, 14.39], [4.06, 0.02, 14.39], [2.14, 6.29, 14.39], [3.49, 9.41, 14.87], [2.71, 3.14, 14.87], [5.81, 9.41, 15.17], [0.39, 3.14, 15.17], [0.96, 6.29, 15.64], [5.24, 0.02, 15.64], [5.24, 6.25, 15.64], [0.96, 12.52, 15.64], [6.18, 7.69, 16.18], [0.02, 1.41, 16.18], [0.02, 4.86, 16.18], [6.18, 11.13, 16.18], [3.12, 4.33, 17.11], [3.08, 8.21, 17.11], [3.12, 1.94, 17.11], [3.08, 10.6, 17.11], [1.42, 5.4, 17.11], [4.78, 7.14, 17.11], [1.42, 0.87, 17.11], [4.78, 11.67, 17.11], [4.81, 5.34, 17.11], [1.39, 7.21, 17.11], [4.81, 0.93, 17.11], [1.39, 11.61, 17.11], [0.02, 4.86, 18.03], [6.18, 11.13, 18.03], [6.18, 7.69, 18.03], [0.02, 1.41, 18.03], [5.24, 6.25, 18.57], [0.96, 12.52, 18.57], [0.96, 6.29, 18.57], [5.24, 0.02, 18.57], [0.39, 3.14, 19.04], [5.81, 9.41, 19.04], [2.71, 3.14, 19.35], [3.49, 9.41, 19.35], [4.06, 0.02, 19.82], [2.14, 6.29, 19.82], [2.14, 12.52, 19.82], [4.06, 6.25, 19.82], [3.08, 1.41, 20.36], [3.12, 7.69, 20.36], [3.12, 11.13, 20.36], [3.08, 4.86, 20.36], [0.02, 10.6, 21.28], [6.18, 1.94, 21.28], [0.02, 8.21, 21.28], [6.18, 4.33, 21.28], [4.52, 11.67, 21.28], [1.68, 0.87, 21.28], [4.52, 7.14, 21.28], [1.68, 5.4, 21.28], [1.71, 11.61, 21.28], [4.49, 0.93, 21.28], [1.71, 7.21, 21.28], [4.49, 5.34, 21.28], [3.12, 11.13, 22.21], [3.08, 4.86, 22.21], [3.08, 1.41, 22.21], [3.12, 7.69, 22.21], [2.14, 12.52, 22.75], [4.06, 6.25, 22.75], [4.06, 0.02, 22.75], [2.14, 6.29, 22.75], [3.49, 9.41, 23.22], [2.71, 3.14, 23.22], [5.81, 9.41, 23.52], [0.39, 3.14, 23.52], [0.96, 6.29, 24.0], [5.24, 0.02, 24.0], [5.24, 6.25, 24.0], [0.96, 12.52, 24.0], [6.18, 7.69, 24.53], [0.02, 1.41, 24.53], [0.02, 4.86, 24.53], [6.18, 11.13, 24.53], [3.12, 4.33, 25.46], [3.08, 8.21, 25.46], [3.12, 1.94, 25.46], [3.08, 10.6, 25.46], [1.42, 5.4, 25.46], [4.78, 7.14, 25.46], [1.42, 0.87, 25.46], [4.78, 11.67, 25.46], [4.81, 5.34, 25.46], [1.39, 7.21, 25.46], [4.81, 0.93, 25.46], [1.39, 11.61, 25.46], [0.02, 4.85, 26.38], [6.18, 11.13, 26.38], [6.18, 7.69, 26.38], [0.02, 1.42, 26.37], [5.23, 6.25, 26.93], [0.97, 12.53, 26.93], [0.95, 6.29, 26.92], [5.24, 0.03, 26.93], [0.37, 3.13, 27.4], [5.82, 9.4, 27.39], [2.69, 3.12, 27.71], [3.5, 9.4, 27.71], [4.09, 0.03, 28.21], [2.11, 6.28, 28.19], [2.14, 0.0, 28.2], [4.06, 6.25, 28.2], [3.1, 1.42, 28.76], [3.09, 7.68, 28.74], [3.12, 11.14, 28.71], [3.07, 4.85, 28.71], [0.02, 10.52, 29.65], [-0.0, 2.0, 29.69], [6.18, 8.25, 29.68], [6.16, 4.26, 29.65], [4.55, 11.65, 29.66], [1.67, 0.89, 29.68], [4.51, 7.14, 29.68], [1.63, 5.36, 29.64], [1.69, 11.61, 29.64], [4.53, 0.92, 29.71], [1.65, 7.17, 29.66], [4.49, 5.33, 29.65], [3.12, 11.09, 30.51], [3.06, 4.79, 30.53], [3.08, 1.43, 30.61], [3.08, 7.65, 30.57], [2.2, 12.51, 31.09], [3.96, 6.21, 31.09], [3.97, 12.51, 31.11], [2.18, 6.22, 31.08], [2.89, 9.4, 31.48], [3.05, 3.15, 31.69], [0.22, 10.72, 56.27], [1.39, 3.03, 56.79], [3.16, 1.71, 55.41], [2.07, 11.82, 55.05], [3.57, 9.88, 54.69], [5.3, 1.72, 53.95], [0.39, 12.29, 53.34], [5.03, 10.5, 52.82], [3.45, 2.2, 52.09], [1.74, 0.29, 51.41], [3.44, 10.92, 50.74], [5.04, 2.6, 49.99], [0.38, 0.79, 49.48], [5.26, 11.39, 48.85], [3.48, 3.18, 48.22], [1.93, 1.36, 47.71], [3.45, 11.86, 46.97], [1.74, 9.95, 46.29], [0.34, 1.76, 45.61], [5.04, 12.26, 44.87], [0.38, 10.45, 44.36], [2.16, 2.24, 43.73], [3.48, 0.3, 43.1], [1.93, 11.03, 42.58], [0.35, 2.71, 41.84], [4.84, 0.8, 41.17], [0.34, 11.43, 40.49], [1.94, 3.11, 39.75], [3.48, 1.3, 39.23], [2.16, 11.9, 38.6], [3.48, 9.96, 37.98], [5.03, 1.87, 37.46], [0.32, 12.35, 36.79], [4.92, 10.44, 36.12], [3.56, 3.07, 35.7], [1.92, 0.68, 34.88], [3.51, 11.47, 34.57], [4.78, 3.52, 33.34], [1.14, 12.22, 32.81], [4.94, 12.54, 32.9], [3.32, 4.45, 56.27], [4.49, 9.3, 56.79], [6.26, 7.98, 55.41], [5.17, 5.55, 55.05], [0.47, 3.61, 54.69], [2.2, 7.99, 53.95], [3.49, 6.01, 53.34], [1.93, 4.23, 52.82], [0.35, 8.47, 52.09], [4.84, 6.56, 51.41], [0.34, 4.65, 50.74], [1.94, 8.87, 49.99], [3.48, 7.06, 49.48], [2.16, 5.12, 48.85], [0.38, 9.45, 48.22], [5.03, 7.64, 47.71], [0.35, 5.59, 46.97], [4.84, 3.68, 46.29], [3.44, 8.04, 45.61], [1.94, 5.99, 44.87], [3.48, 4.18, 44.36], [5.26, 8.51, 43.73], [0.38, 6.57, 43.1], [5.03, 4.75, 42.58], [3.45, 8.98, 41.84], [1.74, 7.07, 41.17], [3.44, 5.16, 40.49], [5.04, 9.38, 39.75], [0.38, 7.57, 39.23], [5.26, 5.63, 38.6], [0.38, 3.69, 37.98], [1.93, 8.15, 37.46], [3.5, 5.93, 36.59], [1.35, 4.43, 35.84], [0.5, 8.04, 35.37], [4.37, 7.41, 34.61], [1.25, 3.79, 33.32], [1.86, 9.83, 33.47], [4.92, 6.02, 32.85], [1.23, 6.24, 32.88]], "largest_force_eV_per_A": 0.044}, "notes_on_the_results": {"warnings": ["Alone, the slab of SiB₃ has states deep in its gap, as a face that isn't fully reconstructed does. Its bare levels, the dipole and the work may therefore be far from a real surface's, and so may the line-up where the crystals hardly bond.", "The joined cell has next to no gap in r²SCAN, so the offsets depend on how the states there are filled.", "The joined cell has rearranged, moving an atom of Ga in AgGaSe₂ by 1.8 Å, and another search could end elsewhere."]}, "run_times": ["structure search with the learned potential PET-MAD and D3 (272 atoms): 1,264 s on 16 vCPUs (AMD EPYC).", "r²SCAN+rVV10 potentials and edges of a bulk crystal in our DFT code, 2 runs (8 to 32 atoms): 7 to 14 s each on 16 vCPUs (AMD EPYC, Intel Xeon).", "HSE06 band edges of a bulk crystal in our DFT code, 2 runs (8 to 32 atoms): 15 to 16 s each on 16 vCPUs (AMD EPYC, Intel Xeon).", "r²SCAN+rVV10 relaxation of a slab in our DFT code, 7 runs (80 to 272 atoms): 143 to 3,609 s each on 16 vCPUs (AMD EPYC, Intel Xeon).", "r²SCAN+rVV10 single point of a slab in our DFT code, 7 runs (80 to 272 atoms): 68 to 559 s each on 16 vCPUs (AMD EPYC, Intel Xeon)."]}